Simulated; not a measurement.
{"property": "local vibrational modes of a defect", "host": "Hf₀.₅Zr₀.₅O₂ in hafnia's polar orthorhombic form, with Hf and Zr in alternate (001) planes", "formula": "HfZrO4", "defect": "F on a site of O paired with Si on a site of Hf", "symbol": "F_O–Si_Hf", "charge": "+1", "space_group_of_the_host": "Pc", "series": ["Local modes of Si on a site of Hf paired with another defect, in Hf₀.₅Zr₀.₅O₂ in hafnia's polar orthorhombic form, with Hf and Zr in alternate (001) planes", "Local modes of F_O–Si_Hf in Hf₀.₅Zr₀.₅O₂ in hafnia's polar orthorhombic form, with Hf and Zr in alternate (001) planes, by charge", "Local modes of F_O–Si_Hf(+1) across hosts"], "method": "Every value is calculated by DFT, and not measured, in the plane-wave PAW program VASP 6.6.1, and is in the meta-GGA r²SCAN unless it's under another method's name. The cell has 96 sites, on the lattice of r²SCAN in our DFT code, with one mean-value k-point, a cutoff of 500 eV and the PAW files F_GW_new, Hf_sv_GW, O_GW_new, Si and Zr_sv_GW. Its charge has a uniform background, and its forces no correction for that. Each run began with a rough one in PBEsol, from neutral atoms, whose mismatch in charge can set off a BRMIX warning there. The form and spin that it starts from were the lowest at this charge in HSE06, in a search of many sites, shapes and spins in our DFT code, on an earlier build, in which this charge is stable for some Fermi levels. That leaves out states whose carrier spreads into the host's bands. Such a search misses a lower form in about 4% of cases. r²SCAN relaxed that start, and moved each light atom (Si#1 and F#2) by ±0.02 Å along three axes. The other force constants began as the perfect supercell's in r²SCAN, with guessed springs for new bonds. Those that a local mode needs were then calculated, by further moves along it, until at least 95% of it lay along calculated moves. That analysis is by our own code. To compare methods, the screened hybrid HSE06 and the GGAs PBEsol and RPBE were each set to relax the defect in that cell, and to move it there along the highest of those modes, up to three (only the highest of a degenerate set), allowing for a small change in their shape. All keep that one lattice. Each method's own would change its values. There is no dispersion term, spin–orbit coupling, temperature or zero-point expansion of the lattice.", "lab_check": "For modes of heavier atoms, r²SCAN passed a check against 45 measured lines in semiconductors, with none in an oxide. It found no mode for one. Its harmonic values of the rest were 2.0% off on average and 9% at worst, and its changes between defects in one host were 8% off, with the right sign in 269 of the 270 that were over 3%. HSE06 was about 2% off, and PBEsol and RPBE 3 to 4% too low. Over both H and heavier atoms, 45 isotope shifts were 4.6% off. Most of the measured lines were read in abstracts, reviews and tables, and no mode in a gap of the host's bands was among them.", "known_error": "In 95 defects in oxides, nitrides and other crystals with wide gaps, a cell of about twice this size changed local modes by 0.5% on average and 2.6% at most, but for one that relaxed otherwise. A 2×2×2 k-mesh changed those of about 120 defects by 0.2% on average and 3% at most. Harder PAW files at 950 eV changed 115 defects' modes by 0.5% on average and 7% at most. Moving every atom changed three defects' by at most 0.2%. A mode near a band's edge can count as local in one cell and not in another, and one can be missed if it's weakly localised, above all in a gap, or if it lies mostly on a displaced neighbour. Under 1,000 cm⁻¹ HSE06's values, which come from its forces, are now and then rough. ", "definitions": "A local mode here lies outside the perfect crystal's phonon bands (over 1% above their top, or in a gap and 2.5% clear of them), and has at least 30% of its kinetic energy on the light atoms and their neighbours. The defect's other atoms may have modes of their own, which are given apart, and only where they were calculated and lie over 2% above the bands. The point group is that of the atoms within about 3 Å of the defect, to 0.05 Å. Modes that it makes degenerate are given as one, at their mean, since the cell's shape and its k-points can split them, and can lower the point group too. Wavenumbers are harmonic unless they're called anharmonic, and are for each element's commonest isotope. Whether a mode shows in infrared absorption or Raman scattering isn't calculated. A light atom's force constants and own wavenumbers are with every other atom held, along its three principal axes, and aren't lines of a spectrum. Its quartiles are those of the wavenumbers among which its kinetic energy along that axis is shared once all atoms move. Inside the host's bands these are rough, since they rest mostly on the perfect crystal's force constants, and are no sharp lines. A small v is a vacancy.", "structure_in_r²SCAN": {"shape": "One Si lies between the sites, with 4 O at 1.62 to 1.71 Å and 1 Zr at 2.93 Å. One F lies on a 3-fold site of O, with 1 Hf at 2.07 Å, 1 Zr at 2.19 Å and 1 O at 2.62 Å. A 7-fold site of Hf is empty, 1.31 Å from the Si and 2.27 Å from the F. Those two atoms are 3.10 Å apart.", "point_group": "C1", "atoms_Å": {"Si#1": "0.000 0.000 0.000", "F#2": "2.641 -0.424 -1.571", "O#3": "-0.070 -0.843 -1.377", "O#4": "1.274 -0.375 0.943", "O#5": "-0.549 1.500 0.366", "O#6": "-1.175 -0.875 0.874", "Hf#7": "3.482 -2.127 -0.749", "Zr#8": "3.102 0.749 -3.358", "Zr#9": "0.556 -2.180 1.871"}, "largest_force_left_eV/Å": 0.006}, "electrons_in_r²SCAN": {"net_spin_μB": 0, "least_gap_within_one_spin_at_the_k_point_eV": 4.57, "energies_of_other_net_spins_above_it_unrelaxed_eV": {"2 μB": 4.63}}, "top_of_the_host's_phonon_bands_in_r²SCAN": "784 cm⁻¹, from the force constants of a perfect cell of 144 sites. Those lack the long-range field of the longest longitudinal optical waves, which may lie higher, or in a gap. Without that field a gap among the optical bands can also close, and a mode in it then isn't listed.", "local_modes": [{"r²SCAN_wavenumber_cm⁻¹": 981, "degeneracy": 1, "lies": "25% above the host's phonon bands", "shares_of_its_kinetic_energy": {"Si#1": 0.45, "O#3": 0.36, "O#5": 0.12, "O#4": 0.03}, "moves_for_a_longest_of_1": {"Si#1": "0.04 0.55 0.63", "O#3": "0.01 -0.48 -0.88", "O#4": "-0.24 0.02 -0.16", "O#5": "0.17 -0.55 -0.12"}, "changes_of_bonds_with_those_moves": {"Si#1–O#3": 1.83, "Si#1–O#4": -0.56, "Si#1–O#5": -1.22}, "isotopes_in_r²SCAN": [{"change": "³⁰Si in place of ²⁸Si at Si#1", "wavenumber_cm⁻¹": 967, "shift_cm⁻¹": -14.6}, {"change": "¹⁸O in place of ¹⁶O at O#3", "wavenumber_cm⁻¹": 963, "shift_cm⁻¹": -17.8}], "by_method_cm⁻¹": {"r²SCAN": 981, "HSE06": 987, "PBEsol": 950, "RPBE": 968}, "methods'_range_as_%_of_their_mean": 3.8}, {"r²SCAN_wavenumber_cm⁻¹": 928, "degeneracy": 1, "lies": "18% above the host's phonon bands", "motion": "It mainly stretches O#4–Si#1.", "shares_of_its_kinetic_energy": {"O#4": 0.47, "Si#1": 0.38, "O#5": 0.11}, "moves_for_a_longest_of_1": {"Si#1": "-0.51 0.36 -0.27", "O#4": "0.84 -0.16 0.52", "O#5": "0.17 -0.46 -0.06", "O#6": "-0.04 -0.03 0.03"}, "changes_of_bonds_with_those_moves": {"Si#1–O#4": 1.63, "Si#1–O#5": -0.93, "Si#1–Zr#9": 0.56}, "isotopes_in_r²SCAN": [{"change": "³⁰Si in place of ²⁸Si at Si#1", "wavenumber_cm⁻¹": 916, "shift_cm⁻¹": -11.5}, {"change": "¹⁸O in place of ¹⁶O at O#4", "wavenumber_cm⁻¹": 906, "shift_cm⁻¹": -21.4}], "by_method_cm⁻¹": {"r²SCAN": 928, "HSE06": 936, "PBEsol": 898, "RPBE": 906}, "methods'_range_as_%_of_their_mean": 4.2}, {"r²SCAN_wavenumber_cm⁻¹": 851, "degeneracy": 1, "lies": "9% above the host's phonon bands", "motion": "It's mostly a motion of other atoms, with under a tenth of its kinetic energy on Si#1 and F#2.", "shares_of_its_kinetic_energy": {"O#5": 0.4, "O#3": 0.29, "O#4": 0.18, "O#6": 0.07, "Si#1": 0.02}, "moves_for_a_longest_of_1": {"Si#1": "-0.01 -0.16 0.10", "O#3": "0.00 -0.38 -0.76", "O#4": "0.57 -0.09 0.34", "O#5": "-0.30 0.94 0.13", "O#6": "-0.32 -0.17 0.20"}, "changes_of_bonds_with_those_moves": {"Si#1–O#3": 0.85, "Si#1–O#4": 0.57, "Si#1–O#5": 1.12, "Si#1–O#6": 0.27, "Si#1–Zr#9": -0.21}, "isotopes_in_r²SCAN": [{"change": "³⁰Si in place of ²⁸Si at Si#1", "wavenumber_cm⁻¹": 850, "shift_cm⁻¹": -0.7}], "by_method_cm⁻¹": {"r²SCAN": 851, "HSE06": 857, "PBEsol": 818, "RPBE": 833}, "methods'_range_as_%_of_their_mean": 4.6}], "light_atoms_in_r²SCAN": [{"atom": "Si#1", "neighbours_Å": {"O#3": 1.616, "O#4": 1.629, "O#5": 1.639, "O#6": 1.705, "Zr#9": 2.927}, "principal_axes": [{"axis": "-0.02 0.72 0.69", "force_constant_eV/Å²": 53.8, "own_wavenumber_cm⁻¹": 723, "quartiles_cm⁻¹": [370, 590, 980]}, {"axis": "0.72 -0.46 0.51", "force_constant_eV/Å²": 44.1, "own_wavenumber_cm⁻¹": 655, "quartiles_cm⁻¹": [320, 520, 930]}, {"axis": "0.69 0.51 -0.51", "force_constant_eV/Å²": 28.1, "own_wavenumber_cm⁻¹": 522, "quartiles_cm⁻¹": [270, 450, 730]}]}, {"atom": "F#2", "neighbours_Å": {"Hf#7": 2.07, "Zr#8": 2.187}, "angle_between_them_°": 133, "principal_axes": [{"axis": "-0.30 0.82 -0.49", "force_constant_eV/Å²": 14.4, "own_wavenumber_cm⁻¹": 454, "quartiles_cm⁻¹": [410, 460, 490]}, {"axis": "0.88 0.04 -0.48", "force_constant_eV/Å²": 6.48, "own_wavenumber_cm⁻¹": 304, "quartiles_cm⁻¹": [250, 300, 320]}, {"axis": "0.37 0.57 0.73", "force_constant_eV/Å²": 3.38, "own_wavenumber_cm⁻¹": 220, "quartiles_cm⁻¹": [170, 180, 210]}]}], "bonds_by_method_Å": {"mean from Si#1 to O#3, O#4 and O#5": {"r²SCAN": 1.628, "HSE06": 1.626, "PBEsol": 1.641, "RPBE": 1.637}, "F#2–Hf#7": {"r²SCAN": 2.07, "HSE06": 2.071, "PBEsol": 2.072, "RPBE": 2.079}}, "host_crystal": {"primitive_cell_Å": ["0.0000 5.0511 0.0000", "-0.0077 0.0000 5.0781", "5.2654 0.0000 -0.0080"], "supercell_matrices": {"96 sites": [[0, 0, 2], [1, 2, 0], [-2, 0, 1]]}}, "run_times": ["r²SCAN relaxation, force constants and local modes, in VASP, in the small cell (96 atoms): 5,512 s on 16 vCPUs (AMD EPYC).", "HSE06 relaxation and displacements, in VASP, in the small cell (96 atoms): 8,575 s on 32 vCPUs (AMD EPYC).", "PBEsol relaxation and displacements, in VASP, in the small cell (96 atoms): 1,327 s on 16 vCPUs (AMD EPYC).", "RPBE relaxation and displacements, in VASP, in the small cell (96 atoms): 1,727 s on 16 vCPUs (Intel Xeon).", "r²SCAN single point at another spin, in VASP, in the small cell (96 atoms): 324 s on 16 vCPUs (AMD EPYC)."]}